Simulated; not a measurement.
{"series": "Adsorption of the compounds MF6 on bare β-Ga₂O₃(010)", "what_changes": "the central atom M", "about": "These values are gathered from the members' own records, and the series may have further members that aren't given here. A pair of members is compared in the methods that have both. The methods disagree on it if two put it in opposite orders, each by more than any stated margin, and it's otherwise too close to tell if one is within that margin. Signs are counted likewise. A percentage is null where the mean size is within the margin. Agreement between methods doesn't show that they're right.", "quantities": [{"quantity": "adsorption energy, in eV", "methods_and_checks": ["Plane-wave PAW DFT, with one adsorbate in a periodic slab's cell. A learned potential proposed the poses, r²SCAN+rVV10 relaxed the best, and the other functionals took its lowest structure, which they relaxed again on metals and left as it was elsewhere, so another form may be lower in them. Each value is for the lowest structure found in which the adsorbate stays whole, counted from the clean slab and the free adsorbate, and is negative for binding. A member that reacted in every start, or in effect in its lowest structure, is missing. Reactions weren't searched for and no barrier was calculated, so a member with no remark on a lower product may be only metastable too. Members can also differ in their cell, as each one's coverage shows, and unlike surfaces in their slab's thickness and in how fully they're ended."], "members": [{"member": "SF6", "note": "0.7 per nm²; F partly bonded to the surface's Ga at 2.46 Å; counted from a metastable form of the clean slab; its class is unchecked against measurements", "r²SCAN+rVV10": -0.47, "rev-vdW-DF2": -0.26, "RPBE-D3": -0.17, "HSE06-D3": -0.35, "ωB97M-V": -0.44}, {"member": "MoF6", "note": "0.7 per nm²; Mo bonded to the surface's O at 1.73 Å, with 1 Mo–F bond much stretched, with 2 Ga–O bonds of the slab opened; counted from a metastable form of the clean slab; the search also met a lower product of a reaction, at -5.08 eV in r²SCAN+rVV10; its class is unchecked against measurements; its own record has a doubt", "r²SCAN+rVV10": -3.11, "rev-vdW-DF2": -2.32, "RPBE-D3": -2.02, "HSE06-D3": -2.97, "ωB97M-V": -3.14}, {"member": "WF6", "note": "0.7 per nm²; W bonded to the surface's O at 1.77 Å, with 2 Ga–O bonds of the slab opened; counted from a metastable form of the clean slab; the search also met a lower product of a reaction, at -3.55 eV in r²SCAN+rVV10; its class is unchecked against measurements", "r²SCAN+rVV10": -2.76, "rev-vdW-DF2": -1.97, "RPBE-D3": -1.5, "HSE06-D3": -2.6, "ωB97M-V": -2.74}], "agreement": {"margin": 0.05, "all methods": {"on_each_member's_sign": {"agree": 3, "disagree": 0}, "on_each_pair's_order": {"agree": 3, "disagree": 0}}, "rev-vdW-DF2 against r²SCAN+rVV10": {"on_each_member's_sign": {"agree": 3, "disagree": 0}, "on_each_pair's_order": {"agree": 3, "disagree": 0}, "mean_difference": 0.597, "mean_absolute_difference_as_percent_of_the_mean_size": 28.2, "mean_absolute_difference_in_changes_between_members_as_percent_of_their_mean_size": 22.0}, "RPBE-D3 against r²SCAN+rVV10": {"on_each_member's_sign": {"agree": 3, "disagree": 0}, "on_each_pair's_order": {"agree": 3, "disagree": 0}, "mean_difference": 0.883, "mean_absolute_difference_as_percent_of_the_mean_size": 41.8, "mean_absolute_difference_in_changes_between_members_as_percent_of_their_mean_size": 36.4}, "HSE06-D3 against r²SCAN+rVV10": {"on_each_member's_sign": {"agree": 3, "disagree": 0}, "on_each_pair's_order": {"agree": 3, "disagree": 0}, "mean_difference": 0.14, "mean_absolute_difference_as_percent_of_the_mean_size": 6.6, "mean_absolute_difference_in_changes_between_members_as_percent_of_their_mean_size": 1.5}, "ωB97M-V against r²SCAN+rVV10": {"on_each_member's_sign": {"agree": 3, "disagree": 0}, "on_each_pair's_order": {"agree": 3, "disagree": 0}, "mean_difference": 0.00667, "mean_absolute_difference_as_percent_of_the_mean_size": 1.3, "mean_absolute_difference_in_changes_between_members_as_percent_of_their_mean_size": 2.3}}}]}